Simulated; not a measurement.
{"title": "Diffusion of Sb through Mo₂C, as an interstitial", "series": ["Guests in Mo₂C, between the sites", "Sb in conducting carbides, between the sites"], "method": "Plane-wave PAW DFT in our DFT code, in a neutral periodic cell of the ideal crystal, of fixed size, at 0 K, with no zero-point energy or spin–orbit coupling. The learned potential PET-OMat-S 1.0 proposed starting structures, and gives none of the values. r²SCAN relaxed them with quicker settings: a 2×2×2 k-mesh, a smearing of 0.2 eV, coarser grids, larger cores for a host's late metals, and plane waves that fade out around 390 eV. r²SCAN's energies are single points at those structures, on a 6×6×5 mesh (interpolated from a coarser one) with that cutoff at 450 eV and a search for lower electronic and magnetic states, and are extrapolated from a smearing of 0.1 eV to none. PBEsol, RPBE and optB86b-vdW gave single points on the coarse mesh, with spin only where r²SCAN has moments and with those structures stretched to each one's own lattice, and take r²SCAN's correction for the mesh.", "search": "The potential found 29 forms and tried 103 paths between them. r²SCAN then made 27 relaxations, screened the saddles that could matter by single points, and made 23 climbing-image elastic bands, from bent starts. No saddle's vibrations were calculated. The search lets the guest push out a host atom that stays near, but adds no other defect to the ideal crystal. This is diffusion through the perfect lattice, while in a real film grain boundaries are often much faster.", "definitions": "The migration barrier is the highest saddle of the lowest path found on which the guest can travel without end, over the defect's lowest form. The highest saddle over the guest's own element is the solution energy plus the barrier. The guest comes from rhombohedral Sb. The host's formation energy takes its carbon from diamond. A relaxation volume is by how much the defect would swell the crystal at a fixed shape (which the bulk modulus also assumes), and directions are on the conventional cell's three axes.", "known_errors": "Interstitials' barriers in compounds haven't been checked against measurements. In tests, a final mesh 1.6 times as dense moved 9 barriers by 0.01 eV on average (0.4% of their size, and 0.03 eV at most), and 21 vacancies' formation energies by 0.03 eV on average (1.4% of their size, and 0.13 eV at most). Cells of twice the size moved 14 barriers by 0.09 eV on average (3.0% of their size, and 0.39 eV at most), and 12 vacancies' formation energies by 0.07 eV on average (2.3% of their size, and 0.29 eV at most). VASP in our DFT code's place moved 7 barriers by 0.01 eV on average (0.3% of their size, and 0.02 eV at most), and 4 vacancies' formation energies by 0.01 eV on average (0.3% of their size, and 0.02 eV at most). The search can miss a lower path or form. Of 53 routes that a test searched again, twice as hard and with other potentials, 4 ended with a saddle or a resting form over 0.1 eV lower, and 2 with one that much higher, by up to 23% of the barrier. ", "host": {"name": "Mo₂C", "structure": "anti-α-PbO₂ type", "space_group": "Pbcn (60)", "r²SCAN lattice constants, Å": [4.725, 6.052, 5.209], "r²SCAN bulk modulus, GPa": 308, "supercell": "144 sites, at least 12.05 Å from their images", "formation energy, eV per atom": {"r²SCAN": -0.17, "PBEsol": -0.2, "RPBE": -0.18, "optB86b-vdW": -0.19}, "r²SCAN mean Bader charges, e": {"Mo": 0.8, "C": -1.61}, "r²SCAN chemical potentials, in eV from the pure elements'": {"Mo-rich": {"Mo": 0.0, "C": -0.51}, "C-rich": {"Mo": -0.25, "C": 0.0}}}, "values": {"migration barrier, eV": {"r²SCAN": 1.05, "PBEsol": 0.86, "RPBE": 0.87, "optB86b-vdW": 0.88}, "solution energy, eV": {"r²SCAN": 7.37, "PBEsol": 7.38, "RPBE": 7.38, "optB86b-vdW": 7.24}, "highest saddle over the guest's own element, eV": {"r²SCAN": 8.42, "PBEsol": 8.23, "RPBE": 8.25, "optB86b-vdW": 8.12}, "directions": "That barrier is for travel along [0 0 1] or any equivalent.", "migration barrier in all three dimensions, eV": {"r²SCAN": 2.28, "PBEsol": 2.31, "RPBE": 2.14, "optB86b-vdW": 2.24}, "agreement": "r²SCAN, PBEsol, RPBE and optB86b-vdW put the migration barrier from 0.86 to 1.05 eV, a spread of 18% of r²SCAN's value."}, "rates": {"about": "Each is log₁₀ of a rate in s⁻¹, as ν exp(−E/kT) with that functional's energy. ν is 2.1 THz, the frequency in a sine-shaped well of the limiting hop's r²SCAN height, length and mass. That leaves out the entropy and the number of equivalent hops, which can add two or more decades, and an error of 0.1 eV is 0.75 decades at 400 °C.", "one interstitial's passages over the highest saddle": {"100 °C": {"r²SCAN": -1.9, "PBEsol": 0.8, "RPBE": 0.6, "optB86b-vdW": 0.4}, "400 °C": {"r²SCAN": 4.4, "PBEsol": 5.9, "RPBE": 5.8, "optB86b-vdW": 5.7}, "800 °C": {"r²SCAN": 7.4, "PBEsol": 8.3, "RPBE": 8.3, "optB86b-vdW": 8.2}}}, "the lowest form, in r²SCAN": {"form": "The guest lies off the sites, 1.13 Å from the nearest. Empty or shared sites: C (1.1 Å from the guest), Mo (1.1 Å from the guest). An atom of Mo (2.5 Å from the guest) lies off the sites, 2.16 Å from an atom of C. An atom of C (3.2 Å from the guest) lies off the sites, 2.08 Å from an atom of Mo.", "guest's nearest atoms' distances, Å": {"Mo": [2.46, 2.47, 2.57, 2.72, 2.74, 2.98, 3.1], "C": [2.84, 2.93]}, "guest's Bader charge, e": -0.27, "guest's Bader volume, Å³": 18.7, "guest's moment, μB": 0.0, "relaxation volume, Å³": 23.2, "atoms around the guest (x y z from it, Å)": "Mo 0.90 1.62 -1.62; Mo 0.22 -0.62 2.38; Mo 0.09 -2.45 -0.77; Mo -2.21 0.94 1.28; Mo -2.17 -0.56 -1.58; C -0.97 0.97 -2.48; C 1.47 2.52 0.30; Mo 2.57 0.95 1.17; Mo 2.64 -0.61 -1.51; Mo -2.08 -2.12 1.19; Mo 0.24 2.48 2.04; C -3.17 -0.60 0.26; C -0.96 0.99 2.97; Mo 0.21 -0.60 -3.25; C 1.40 -2.11 -2.35"}, "the highest saddle, in r²SCAN": {"on a hop in which": "the guest moves 1.55 Å", "guest's nearest atoms' distances, Å": {"Mo": [2.4, 2.4, 2.68, 2.68, 2.72, 2.72], "C": [2.78, 2.78, 2.84, 2.84, 2.84, 2.84]}, "guest's Bader charge, e": 0.06, "guest's Bader volume, Å³": 16.7, "guest's moment, μB": 0.0, "relaxation volume, Å³": 22.8, "atoms around the guest (x y z from it, Å)": "Mo 1.80 -1.40 0.77; Mo -1.80 1.40 -0.77; Mo -1.19 -0.81 2.26; Mo 1.19 0.81 -2.26; Mo -1.27 -2.37 -0.36; Mo 1.27 2.37 0.36; C -0.01 -2.40 1.40; C 0.02 2.40 -1.40; C -2.41 0.75 1.30; C 2.41 -0.75 -1.31; C 2.42 0.71 1.31; C -2.42 -0.71 -1.31; Mo 1.23 0.74 3.00; Mo -1.23 -0.74 -3.00; Mo -1.24 2.27 2.17; Mo 1.24 -2.27 -2.17"}, "path": {"about": "Energies here are r²SCAN's with the quicker settings, over form A, which is the lowest with the final ones. These hops can be repeated without end, and each round advances the guest by 2.6 Å along [0 0 1] on average.", "forms": {"A": {"energy, eV": 0.0, "form": "The guest lies off the sites, 1.13 Å from the nearest. Empty or shared sites: C (1.1 Å from the guest), Mo (1.1 Å from the guest). An atom of Mo (2.5 Å from the guest) lies off the sites, 2.16 Å from an atom of C. An atom of C (3.2 Å from the guest) lies off the sites, 2.08 Å from an atom of Mo."}, "B": {"energy, eV": 0.8, "form": "The guest lies off the sites, 1.63 Å from the nearest. Empty or shared sites: Mo (1.6 Å from the guest), Mo (1.6 Å from the guest). An atom of Mo (2.4 Å from the guest) lies off the sites, 2.13 Å from an atom of C. An atom of Mo (2.4 Å from the guest) lies off the sites, 2.15 Å from an atom of C."}, "C": {"energy, eV": 1.01, "form": "The guest lies off the sites, 2.01 Å from the nearest."}}, "hops": [{"from": "B", "to": "C", "in which": "the guest moves 0.76 Å", "top, eV": 1.01}, {"from": "C", "to": "B", "in which": "the guest moves 0.76 Å", "top, eV": 1.01}, {"from": "B", "to": "B", "in which": "the guest moves 1.55 Å", "top, eV": 1.06}]}, "run_times": ["r²SCAN relaxation of the perfect supercell, in our DFT code (144 atoms): 133 s on 16 vCPUs (AMD EPYC).", "r²SCAN single points at the full cutoff, on the fine mesh with a search for lower electronic states, and on the coarse mesh, in our DFT code (144 atoms): 696 s on 32 vCPUs (AMD EPYC).", "single points in PBEsol, RPBE, optB86b-vdW, in our DFT code (144 atoms): 395 s on 8 vCPUs (AMD EPYC).", "relaxations of a reference crystal or molecule in each functional, in our DFT code, 8 runs (1 to 12 atoms): 5 to 66 s each on 8 vCPUs (AMD EPYC, Intel Xeon).", "a search for forms and paths with the learned potential PET-OMat-S 1.0, which only proposes structures (145 atoms): 1,438 s on 8 vCPUs (Intel Xeon).", "a stretch of the search for the lowest path, which is many r²SCAN relaxations and elastic bands, in our DFT code (145 atoms): 659 s on one H100.", "r²SCAN single points at the full cutoff, on the fine mesh with a search for lower electronic states, and on the coarse mesh, in our DFT code, 7 runs (145 atoms): 41 to 53 s each on one H100.", "single points in PBEsol, RPBE, optB86b-vdW, in our DFT code (145 atoms): 46 s on one H100."]}